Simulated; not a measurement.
{"formula": "Ba3In2As4", "space_group": "Pnnm", "property": "Bader charges", "method": {"name": "r²SCAN+rVV10, with Bader's analysis of the density", "program": "our DFT code", "known_error": "In our tests on over 100 crystals, our DFT code's and VASP's mean charges of an element differed by 0.01 e in the median, and by about 0.3 e at most, in perchlorates, where our DFT code's match a calculation with all the electrons."}, "notes": ["Sites are numbered by element in the order of the structure's list, and are given only where an element's atoms differ by 0.05 e or more.", "A Bader charge is not an oxidation state: in a salt it's usually smaller, and in an alloy it also counts how the atoms share the space.", "Our own script averages the atoms' charges, and gives any maximum of the density on a bond between two like atoms of a non-metal or metalloid to those atoms."], "caution": "The crystal's structure or ground state is in some doubt; see the notes after the results.", "values": {"mean_charges_e": {"Ba": 1.33, "In": 0.65, "As": -1.33}, "charges_of_unlike_sites_e": {"As1": -1.29, "As2": -1.36}, "mean_basin_volumes_Å3": {"Ba": 28.9, "In": 24.2, "As": 38.6}}, "structure": {"cell": {"a": 7.471, "b": 17.154, "c": 4.523}, "sites": [["Ba", "2a", 0, 0, 0], ["Ba", "4g", 0.3098, 0.2021, 0], ["In", "4g", 0.1296, 0.4172, 0], ["As", "4g", 0.2264, 0.5675, 0], ["As", "4g", 0.2526, 0.8383, 0]], "relaxed_in": "r²SCAN+rVV10", "starting_structure": "a guess, made by putting other elements into another crystal's structure, and relaxing or resizing it with learned potentials"}, "ground_state": {"method": "r²SCAN+rVV10", "program": "our DFT code", "energy_above_hull_meV_per_atom": 0, "magnetic_order": "none"}, "notes_on_the_results": {"notes": ["The remaining notes are on the crystal's structure and ground state.", "In r²SCAN+rVV10, a gap as narrow as this crystal's is often half the real one, or less."]}, "run_times": {"this_property": ["Our DFT code, r²SCAN+rVV10 single point with Bader charges (18 atoms, 80 k-points): 21 s on 16 vCPUs (AMD EPYC)."]}}